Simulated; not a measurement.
{"property": "how strain changes a point defect's energies", "host": "zinc-blende GaAs", "formula": "GaAs", "defect": "Ga on a site of As paired with S on a site of As", "symbol": "Ga_As–S_As", "method": "Plane-wave PAW DFT, in a supercell of 256 sites with one k-point away from Γ, Gaussian smearing of 0.01 eV and no symmetry, at 0 K and without vibrations, dispersion or spin–orbit coupling. Each charge starts from its own lowest site, structure and spin, which a search of many sites, rebonded shapes and random moves had found in r²SCAN and HSE06, without strain and with an older build. Other low shapes or spins were tried again here, and any that came lower was taken. HSE06 relaxed the atoms to 0.005 eV/Å without strain, and to 0.01 at each strain of the series. DD-r²SCAN and r²SCAN each moved the atoms again, without strain. Each method has its own lattice and elastic constants, and its cutoff's middle is 390 eV in HSE06, 450 eV in DD-r²SCAN and 450 eV in r²SCAN. DD-r²SCAN is a dielectric-dependent global hybrid on r²SCAN, whose 8.6% of exact exchange is the inverse of r²SCAN's optical permittivity. G₀W₀ gives only the slope of the host's gap, on r²SCAN's orbitals and lattice and among 6×6×6 k-points, and warned that its gap or screening isn't converged. Each relaxed cell was searched for lower electronic states, with an open shell's net spin held. A strained one starts from the unstrained structure and magnetic order, so another form may come lower under strain. Dipoles come from the stress less the perfect supercell's, averaged over the defect's own symmetry. Charged formation energies have Kumagai and Oba's correction, with r²SCAN's static permittivity and its slope in the strain. Their dipoles take the band edge's own slope, in place of the program's estimated offset.", "known_error": "Against measurements, and as a share of their mean size, HSE06 missed the volumes of 12 dopants in Si, Ge, GaAs and diamond by 20% on average, the pressure shifts of 16 levels in Si, Ge, GaAs and InP by 19%, and the traceless dipoles of 6 defects in Si and diamond by 26%, with every clear sign right. Most of those levels' shifts are largely the band's own. No other host was checked, and so no oxide or nitride.", "definitions": "Strain and stress are positive in tension. The conventional cell's a lies along x and its b in the plane of x and y, and tensors are listed as xx, yy, zz, yz, xz and xy. The elastic dipole is minus the formation energy's slope in the strain, with the atoms' chemical potentials fixed. The relaxation volume is that energy's slope in the pressure, where 1 Å³ is 6.24 meV/GPa. It's the crystal's change of volume at a fixed number of sites. An atom's listed neighbours are only its nearest, and may leave out bonds that are over about a tenth longer. A charged defect's values depend on where its electrons go, and have the Fermi level tied to the valence band's top unless they name the conduction band. Where a strain splits either edge, dipoles and slopes take its mean, while the series takes the highest valence state and the lowest conduction one. Under biaxial strain the crystal is a film on the named plane with a free face, and under uniaxial stress a bar along the named direction with free sides, both by linear elasticity. Slopes are for the printed orientation under each equivalent plane or direction. The series takes at each sign the one that lowers the energy most, as if the defect could turn. Each charge is oriented and turned by itself, so the difference of two charges' printed slopes needn't be a level's.", "notes": ["At the charge +1: Another spin lay close in the search, so the spin is uncertain."], "host_crystal": {"space_group": "F-43m", "a_b_c_Å": {"HSE06": [5.684, 5.684, 5.684], "DD-r²SCAN": [5.658, 5.658, 5.658], "r²SCAN": [5.668, 5.668, 5.668]}, "volume_per_atom_Å3": {"HSE06": 22.95, "DD-r²SCAN": 22.64, "r²SCAN": 22.76}, "bulk_modulus_GPa": {"HSE06": 72, "DD-r²SCAN": 75, "r²SCAN": 72}, "elastic_constants_in_HSE06_GPa": {"C11": 117, "C12": 50, "C44": 60}, "band_gap_eV": {"HSE06": 1.28, "DD-r²SCAN": 1.4, "r²SCAN": 0.96}, "gap_under_pressure_meV_per_GPa": {"HSE06": 117.0, "DD-r²SCAN": 113.9, "r²SCAN": 110.7, "G₀W₀": 123.9}, "dipole_to_add_per_unit_charge_for_the_conduction_band_in_HSE06_eV": [8.4, 8.4, 8.4, 0.0, 0.0, 0.0]}, "states": [{"charge": 1, "net_spin_μB": 2, "structure_in_HSE06": {"point_group_within_0.04_Å": "m", "in_words": "One S has 4 Ga at 2.44 to 2.49 Å, and lies on a site of As, which in the perfect crystal has 4 neighbours at a mean 2.46 Å. One Ga has 4 Ga at 2.41 to 2.55 Å, and lies on a site of As, which in the perfect crystal has 4 neighbours at a mean 2.46 Å. The largest moments, in μB, are 0.46 on Ga, 0.20 on Ga, 0.20 on Ga and 0.13 on Ga.", "nearest_atoms_Å": ["S -0.01 1.44 1.44", "Ga 0.01 -1.44 -1.44", "Ga 1.37 -0.03 -0.03", "Ga 1.44 2.83 2.83", "Ga -1.43 -0.05 2.81", "Ga -1.43 2.81 -0.05", "Ga 1.36 -2.93 -2.93", "Ga -1.47 -0.05 -2.98", "Ga -1.47 -2.98 -0.05"]}, "Bader_charges_and_volumes_in_HSE06": "S -0.99 e and 27.8 Å³; Ga -0.01 e and 24.0 Å³; the perfect host's As -0.82 e and 29.4 Å³; the perfect host's Ga +0.82 e and 16.5 Å³", "elastic_dipole_eV": {"HSE06": [0.8, 1.8, 1.8, 2.4, 1.5, 1.5], "DD-r²SCAN": [0.4, 1.5, 1.5, 2.6, 1.4, 1.4], "r²SCAN": [0.2, 1.3, 1.3, 2.6, 1.3, 1.3]}, "relaxation_volume_Å3": {"HSE06": 3.3, "DD-r²SCAN": 2.4, "r²SCAN": 2.2}, "relaxation_volume_with_the_Fermi_level_at_the_conduction_band_Å3": {"HSE06": 22.1, "DD-r²SCAN": 20.6, "r²SCAN": 19.9}, "slopes_of_the_formation_energy": {"meV_per_%_of_biaxial_strain": {"(0 0 1), (0 1 0)": {"HSE06": -11, "DD-r²SCAN": -6, "r²SCAN": -4}, "(1 0 0)": {"HSE06": -30, "DD-r²SCAN": -27, "r²SCAN": -25}}, "meV_per_%_of_strain_under_uniaxial_stress": {"[1 1 0], [1 0 1]": {"HSE06": -20, "DD-r²SCAN": -17, "r²SCAN": -15}, "[1 -1 0], [1 0 -1], [0 1 -1]": {"HSE06": 10, "DD-r²SCAN": 12, "r²SCAN": 12}, "[0 1 1]": {"HSE06": -39, "DD-r²SCAN": -39, "r²SCAN": -38}}}}, {"charge": 0, "net_spin_μB": 1, "structure_in_HSE06": {"point_group_within_0.04_Å": "1", "in_words": "One S has 4 Ga at 2.44 to 2.55 Å, and lies on a site of As, which in the perfect crystal has 4 neighbours at a mean 2.46 Å. One Ga has 4 Ga at 2.39 to 2.56 Å, and lies on a site of As, which in the perfect crystal has 4 neighbours at a mean 2.46 Å. The largest moments, in μB, are 0.22 on Ga and 0.21 on Ga.", "nearest_atoms_Å": ["Ga 1.47 -1.42 0.00", "S -1.47 1.42 0.00", "Ga 2.82 -0.10 1.46", "Ga 0.01 -0.12 -1.39", "Ga 2.77 -2.92 -1.39", "Ga -2.86 2.81 -1.43", "Ga -2.84 -0.05 1.42", "Ga 0.02 2.80 1.44", "Ga 0.01 -2.96 1.43"]}, "Bader_charges_and_volumes_in_HSE06": "S -0.99 e and 28.0 Å³; Ga -0.02 e and 22.8 Å³", "elastic_dipole_eV": {"HSE06": [0.4, 1.2, 1.5, 1.8, 2.1, -1.7], "DD-r²SCAN": [0.0, 0.9, 1.2, 1.8, 2.2, -1.9], "r²SCAN": [-0.1, 0.7, 1.2, 1.8, 2.1, -2.0]}, "relaxation_volume_Å3": {"HSE06": 2.2, "DD-r²SCAN": 1.5, "r²SCAN": 1.3}, "slopes_of_the_formation_energy": {"meV_per_%_of_biaxial_strain": {"(0 0 1)": {"HSE06": -3, "DD-r²SCAN": 2, "r²SCAN": 5}, "(0 1 0)": {"HSE06": -8, "DD-r²SCAN": -5, "r²SCAN": -5}, "(1 0 0)": {"HSE06": -24, "DD-r²SCAN": -21, "r²SCAN": -21}}, "meV_per_%_of_strain_under_uniaxial_stress": {"[1 1 0]": {"HSE06": 16, "DD-r²SCAN": 20, "r²SCAN": 22}, "[1 -1 0]": {"HSE06": -19, "DD-r²SCAN": -18, "r²SCAN": -17}, "[1 0 -1]": {"HSE06": 18, "DD-r²SCAN": 19, "r²SCAN": 19}, "[0 1 1]": {"HSE06": -30, "DD-r²SCAN": -29, "r²SCAN": -28}, "[0 1 -1]": {"HSE06": 7, "DD-r²SCAN": 9, "r²SCAN": 8}, "[1 0 1]": {"HSE06": -25, "DD-r²SCAN": -25, "r²SCAN": -23}}}}, {"charge": -1, "net_spin_μB": 0, "structure_in_HSE06": {"point_group_within_0.04_Å": "m", "in_words": "One S has 4 Ga at 2.42 to 2.61 Å, and lies on a site of As, which in the perfect crystal has 4 neighbours at a mean 2.46 Å. One Ga has 4 Ga at 2.37 to 2.39 Å, and lies on a site of As, which in the perfect crystal has 4 neighbours at a mean 2.46 Å.", "nearest_atoms_Å": ["Ga 1.45 -1.45 0.02", "S -1.45 1.45 -0.02", "Ga 0.07 -2.85 1.34", "Ga 2.85 -0.07 1.34", "Ga 0.11 -0.11 -1.42", "Ga 2.80 -2.80 -1.43", "Ga -2.83 2.83 -1.44", "Ga 0.03 2.81 1.41", "Ga -2.81 -0.03 1.41"]}, "Bader_charges_and_volumes_in_HSE06": "S -0.99 e and 28.2 Å³; Ga -0.01 e and 21.6 Å³", "elastic_dipole_eV": {"HSE06": [1.1, 1.1, 1.7, 0.3, -0.3, 0.2], "DD-r²SCAN": [0.8, 0.8, 1.4, 0.3, -0.3, 0.2], "r²SCAN": [0.6, 0.6, 1.3, 0.3, -0.3, 0.2]}, "relaxation_volume_Å3": {"HSE06": 2.8, "DD-r²SCAN": 2.1, "r²SCAN": 1.9}, "relaxation_volume_with_the_Fermi_level_at_the_conduction_band_Å3": {"HSE06": -15.9, "DD-r²SCAN": -16.1, "r²SCAN": -15.9}, "slopes_of_the_formation_energy": {"meV_per_%_of_biaxial_strain": {"(0 0 1)": {"HSE06": -7, "DD-r²SCAN": -3, "r²SCAN": -2}, "(0 1 0), (1 0 0)": {"HSE06": -19, "DD-r²SCAN": -15, "r²SCAN": -13}}, "meV_per_%_of_strain_under_uniaxial_stress": {"[1 1 0], [0 1 -1], [1 0 1]": {"HSE06": -6, "DD-r²SCAN": -4, "r²SCAN": -3}, "[1 -1 0]": {"HSE06": -1, "DD-r²SCAN": 0, "r²SCAN": 1}, "[1 0 -1], [0 1 1]": {"HSE06": -13, "DD-r²SCAN": -11, "r²SCAN": -10}}}}], "levels": [{"transition": "(+1/0)", "above_the_valence_band_eV": {"HSE06": 0.24, "DD-r²SCAN": 0.22, "r²SCAN": 0.07}, "growth_of_its_distance_from_the_valence_band_meV_per_GPa": {"HSE06": -7, "DD-r²SCAN": -5, "r²SCAN": -5}, "growth_of_its_distance_from_the_conduction_band_meV_per_GPa": {"HSE06": 124, "DD-r²SCAN": 119, "r²SCAN": 116}}, {"transition": "(0/-1)", "above_the_valence_band_eV": {"HSE06": 0.51, "DD-r²SCAN": 0.51, "r²SCAN": 0.33}, "growth_of_its_distance_from_the_valence_band_meV_per_GPa": {"HSE06": 4, "DD-r²SCAN": 4, "r²SCAN": 3}, "growth_of_its_distance_from_the_conduction_band_meV_per_GPa": {"HSE06": 113, "DD-r²SCAN": 110, "r²SCAN": 107}}], "agreement_of_the_methods": "Each of the defect's volumes and slopes has 3 methods. Of the 23 that aren't close to zero, they agree on every sign, and their range is a median 19% of the largest size. They agree on the order of the charges' volumes.", "series_in_HSE06": {"hydrostatic_pressure": {"volume_change_%": [-1.5, 0.0, 1.5], "pressure_GPa": [1.12, 0.0, -1.04], "band_gap_eV": [1.413, 1.285, 1.158], "charge_+1": {"change_in_formation_energy_meV": [20, 0, -23], "the_same_at_the_conduction_band_meV": [148, 0, -149], "mean_distance_from_S_to_its_4_nearest_Ga_Å": [2.456, 2.472, 2.488], "mean_distance_from_Ga_to_its_4_nearest_Ga_Å": [2.488, 2.503, 2.519]}, "charge_0": {"change_in_formation_energy_meV": [13, 0, -17], "mean_distance_from_S_to_its_4_nearest_Ga_Å": [2.465, 2.481, 2.498], "mean_distance_from_Ga_to_its_4_nearest_Ga_Å": [2.427, 2.44, 2.454]}, "charge_-1": {"change_in_formation_energy_meV": [18, 0, -22], "mean_distance_from_S_to_its_4_nearest_Ga_Å": [2.476, 2.492, 2.508], "mean_distance_from_Ga_to_its_4_nearest_Ga_Å": [2.367, 2.378, 2.39]}, "(+1/0)_above_the_valence_band_eV": [0.229, 0.236, 0.241], "(0/-1)_above_the_valence_band_eV": [0.509, 0.505, 0.5]}, "biaxial_strain_on_(0 0 1)_unless_another_is_named": {"strain_%": [-2.0, -1.0, 0.0, 1.0, 2.0], "stress_GPa": [-2.67, -1.29, 0.0, 1.2, 2.32], "volume_change_per_unit_strain": 1.15, "band_gap_eV": [1.392, 1.342, 1.285, 1.114, 0.947], "rise_of_the_valence_top_beyond_its_mean_slope_meV": [82, 39, 0, 72, 141], "what_spin–orbit_coupling_would_add_to_that_rise_meV": [1, 1, 0, -29, -48], "charge_+1": {"plane": ["(0 0 1)", "(0 0 1)", null, "(1 0 0)", "(1 0 0)"], "change_in_formation_energy_meV": [30, 32, 0, 36, 57], "the_same_at_the_conduction_band_meV": [137, 89, 0, -135, -281], "mean_distance_from_S_to_its_4_nearest_Ga_Å": [2.45, 2.46, 2.472, 2.483, 2.494], "mean_distance_from_Ga_to_its_4_nearest_Ga_Å": [2.474, 2.49, 2.503, 2.515, 2.528]}, "charge_0": {"plane": ["(0 0 1)", "(0 0 1)", null, "(1 0 0)", "(1 0 0)"], "change_in_formation_energy_meV": [-74, -24, 0, -34, -85], "mean_distance_from_S_to_its_4_nearest_Ga_Å": [2.462, 2.473, 2.481, 2.497, 2.513], "mean_distance_from_Ga_to_its_4_nearest_Ga_Å": [2.413, 2.423, 2.44, 2.448, 2.455]}, "charge_-1": {"plane": ["(0 0 1)", "(0 0 1)", null, "(0 1 0)", "(0 1 0)"], "change_in_formation_energy_meV": [-84, -36, 0, -95, -193], "mean_distance_from_S_to_its_4_nearest_Ga_Å": [2.468, 2.48, 2.492, 2.505, 2.519], "mean_distance_from_Ga_to_its_4_nearest_Ga_Å": [2.362, 2.37, 2.378, 2.387, 2.397]}, "(+1/0)_above_the_valence_band_eV": [0.132, 0.179, 0.236, 0.166, 0.094], "(0/-1)_above_the_valence_band_eV": [0.495, 0.493, 0.505, 0.445, 0.397]}, "uniaxial_stress_along_[1 1 0]_unless_another_is_named": {"strain_%": [-1.0, 0.0, 1.0], "stress_GPa": [-1.25, 0.0, 1.19], "volume_change_per_unit_strain": 0.56, "band_gap_eV": [1.27, 1.285, 1.2], "rise_of_the_valence_top_beyond_its_mean_slope_meV": [59, 0, 34], "what_spin–orbit_coupling_would_add_to_that_rise_meV": [-24, 0, -7], "charge_+1": {"direction": ["[1 -1 0]", null, "[0 1 1]"], "change_in_formation_energy_meV": [43, 0, -6], "the_same_at_the_conduction_band_meV": [29, 0, -91], "mean_distance_from_S_to_its_4_nearest_Ga_Å": [2.467, 2.472, 2.477], "mean_distance_from_Ga_to_its_4_nearest_Ga_Å": [2.497, 2.503, 2.508]}, "charge_0": {"direction": ["[1 0 -1]", null, "[0 1 1]"], "change_in_formation_energy_meV": [-37, 0, -31], "mean_distance_from_S_to_its_4_nearest_Ga_Å": [2.474, 2.481, 2.489], "mean_distance_from_Ga_to_its_4_nearest_Ga_Å": [2.432, 2.44, 2.445]}, "charge_-1": {"direction": ["[1 -1 0]", null, "[1 0 -1]"], "change_in_formation_energy_meV": [-60, 0, -49], "mean_distance_from_S_to_its_4_nearest_Ga_Å": [2.486, 2.492, 2.499], "mean_distance_from_Ga_to_its_4_nearest_Ga_Å": [2.374, 2.378, 2.382]}, "(+1/0)_above_the_valence_band_eV": [0.155, 0.236, 0.211], "(0/-1)_above_the_valence_band_eV": [0.482, 0.505, 0.487]}}, "run_times": ["r²SCAN relaxation and search for lower states of the perfect supercell, in the DFT code (256 atoms): 281 s on 32 vCPUs (AMD EPYC).", "r²SCAN relaxation, in the DFT code (256 atoms): 391 s on 32 vCPUs (Intel Xeon 6975P-C).", "r²SCAN relaxation, in the DFT code (256 atoms): 950 s on 16 vCPUs (Intel Xeon Platinum 8259CL).", "HSE06 relaxation and search for lower states of the perfect supercell, in the DFT code (256 atoms): 90 s on one H200.", "HSE06 relaxation, in the DFT code, 2 runs (256 atoms): 34 to 46 s each on one H100.", "HSE06 relaxation and search for lower states, in the DFT code, 3 runs (256 atoms): 101 to 133 s each on one H100.", "HSE06 relaxations and searches for lower states under strain of the perfect supercell, in the DFT code, 7 runs (256 atoms): 169 to 315 s each on one H200.", "HSE06 relaxations and searches for lower states under strain, in the DFT code, 3 runs (256 atoms): 735 to 925 s each on one H100.", "DD-r²SCAN relaxation and search for lower states of the perfect supercell, in the DFT code (256 atoms): 122 s on one H200.", "DD-r²SCAN relaxation and search for lower states, in the DFT code, 3 runs (256 atoms): 128 to 141 s each on one H100.", "r²SCAN relaxation and search for lower states, in the DFT code, 3 runs (256 atoms): 667 to 1,223 s each on 32 vCPUs (AMD EPYC 9755)."]}